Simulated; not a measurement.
{"subject": "Diffusion of W in place of Ni, with one Ni vacancy, along the Σ5 (310)[001] symmetric tilt boundary of NiAl (CsCl type)", "series": ["Vacancies, alone or with a guest, diffusing along the Σ5 (310)[001] symmetric tilt boundary of NiAl (CsCl type), in which the moving element changes", "Diffusion of W in place of Ni, with one Ni vacancy, along grain boundaries of NiAl (CsCl type), in which the boundary changes"], "method": "Plane-wave PAW r²SCAN, at a cutoff of 480 eV, with no spin–orbit coupling, zero-point energy, tunnelling or entropy. The periodic cell has 168 sites and one defect, 8.6 Å from its images. Its size is fixed, as are the atoms at its second boundary, 13.1 Å away. The perfect crystal's cell has 128 sites, and meshes that are about as dense. The perfect crystal's lowest form was also relaxed in r²SCAN in a cell of 432 sites. That changes its lowest energy by -0.11 eV in r²SCAN, and the segregation energies count from there. PBEsol and RPBE take r²SCAN's change. The perfect crystal's barriers are still the smaller cell's. A learned potential proposed the defect's forms and the hops between them, some of several atoms at once, within about 4.5 Å of the boundary. An optimiser of ours then relaxed on r²SCAN's forces the forms that might be lowest, and the forms and saddles of the lowest routes, aiming at 0.03 eV/Å, on 5 k-points and with a Gaussian smearing of 0.25 eV. Those runs had no spin. It passed by those of the host's hops that the potential, corrected by the case's DFT results, put about 0.3 eV or more under their route's top. For some lesser hop it found only a path that stays under the route's top, and no saddle. Hops in which atoms pass from site to site in a ring round the cell, or that take an antisite about half its width from the rest of the defect, were left out. Each relaxed hop was traced from end to end, in steps that move no atom by more than about 1 Å, so a short one may have no points but its ends and its top. No frequencies were calculated. Each energy is a single point on 28 k-points, with a search for lower electronic states, extrapolated from a smearing of 0.15 eV. There the program solves a few k-points and interpolates to the rest, and the search's trials take a coarser mesh. The other methods are such single points on r²SCAN's deciding structures, on 28 k-points, scaled to their own volume of NiAl: PBEsol (360 eV, lengths × 0.9993) and RPBE (360 eV, lengths × 1.0186). Lengths, charges and moments are r²SCAN's. A route is a chain of hops that carries W on without end, at least partly along the named direction, and its migration barrier is its highest point over that defect's lowest form. A guest and its vacancy or extra atom travel together, within about half the cell's width, so routes on which they part are left out. Of the host's atoms only Ni was sent from site to site, so forms and routes with antisites weren't sought, though any that turned up count. They could raise or lower the barrier. Each migration barrier counts from the lowest state in its own cell, so where the boundary binds the mover it can have a higher one than the crystal and still carry more.", "known_errors": "In random cases without a gap, a second search, twice as hard and on another potential, changed the easiest direction's value by 0.03 eV on average (2% of the mean value), and by over 0.1 eV in 4 of 32, and the other direction's by 0.02 eV on average (1% of the mean value), and by over 0.1 eV in 3 of 32. In tests, mostly of metals' grain boundaries, a new search in a cell of about twice the area changed the easiest direction's value by 0.15 eV on average (8% of the mean value), and by over 0.1 eV in 7 of 12, and the other direction's by 0.13 eV on average (6% of the mean value), and by over 0.1 eV in 3 of 11. One ordered boundary or interface at 0 K isn't a real one, which is more disordered and has many routes. ", "lab_check": "Too few measurements could be compared to pass or fail our migration barriers in conducting compounds. The mean error of r²SCAN was 1.56 eV for 3 loosely measured activation energies of guests in films of TiN (205% of their size, with all of ours too high). Such measurements disagree widely, and a film may have open gaps between its grains.", "clean_boundary": {"method": "r²SCAN", "crystal": "CsCl type", "sigma": 5, "disorientation_deg": 36.87, "energy_J_m2": 1.22, "excess_volume_A": 0.39, "work_of_separation_J_m2": 3.52, "roomiest_hole_radius_A": 2.18, "roomiest_hole_radius_in_the_bulk_A": 1.6, "repeat_in_coincidence_cells": 1, "found_by": "A search of 664 trials on interatomic potentials, ranked by the learned PET-MAD, varied the grains' slide, the boundary's number of atoms and its repeat, at the crystal's composition. r²SCAN relaxed the lowest candidates, and this is the lowest of those that ended soundly, or the simplest that ties with it."}, "doubts": ["At the boundary a lone Ni vacancy's lowest route passes through antisites in r²SCAN. Those weren't sought systematically beside the guest, so the guest's barrier may be too high, and its values don't compare with that vacancy's.", "Some of these results are doubtful; see the notes after them."], "in_the_perfect_crystal": [{"defect": "W in place of Ni, with one Ni vacancy", "searched": {"PET-MAD": {"starts": 20, "forms": 4, "paths": 13}, "r²SCAN": {"forms": 2, "paths": 2}}, "forms": [{"form": "A", "W": {"neighbours_A": {"Al": [2.56, 2.56, 2.56, 2.56, 2.56, 2.56, 2.57, 2.57], "Ni": [2.88, 2.88, 2.89, 2.89, 2.91, 2.91]}, "next_atom_beyond_those_A": 4.06, "Voronoi_volume_A3": 12.7, "from_the_nearest_Ni_site_A": 0.03, "Bader_charge_e": -3.27}, "emptiest_Ni_site_before_it_was_emptied": {"neighbours_A": {"Al": [2.48, 2.48, 2.48, 2.48, 2.48, 2.48, 2.48, 2.48], "Ni": [2.86, 2.86, 2.86, 2.86, 2.86, 2.86]}, "next_atom_beyond_those_A": 4.05, "Voronoi_volume_A3": 11.7}, "nearest_atom_to_that_site_now_A": 2.39, "W_to_that_A": 4.02, "over_the_lowest_form_eV": {"r²SCAN": 0.0}}, {"form": "B", "W": {"neighbours_A": {"Al": [2.55, 2.55, 2.55, 2.55, 2.55, 2.55, 2.55, 2.55], "Ni": [2.84, 2.88, 2.88, 2.89, 2.89]}, "next_atom_beyond_those_A": 4.05, "Voronoi_volume_A3": 12.8, "from_the_nearest_Ni_site_A": 0.05, "Bader_charge_e": -3.68}, "emptiest_Ni_site_before_it_was_emptied": {"neighbours_A": {"Al": [2.48, 2.48, 2.48, 2.48, 2.48, 2.48, 2.48, 2.48], "Ni": [2.86, 2.86, 2.86, 2.86, 2.86, 2.86]}, "next_atom_beyond_those_A": 4.05, "Voronoi_volume_A3": 11.7}, "nearest_atom_to_that_site_now_A": 2.43, "W_to_that_A": 2.92, "over_the_lowest_form_eV": {"r²SCAN": 0.36}}], "main_hops": [{"hop": 1, "between_forms": ["B", "B"], "atoms_that_move_A": [["W", 2.97]], "W_at_the_top": {"neighbours_A": {"Al": [2.44, 2.44, 2.44, 2.44]}, "next_atom_beyond_those_A": 3.16, "Voronoi_volume_A3": 16.5}, "top_over_its_two_ends_eV": {"r²SCAN": [2.27, 2.27]}, "top_over_the_lowest_form_eV": {"r²SCAN": 2.63}}, {"hop": 2, "between_forms": ["A", "B"], "atoms_that_move_A": [["Ni", 2.98]], "Ni_at_the_top": {"neighbours_A": {"Al": [2.21, 2.23, 2.3, 2.32]}, "next_atom_beyond_those_A": 2.95, "Voronoi_volume_A3": 15.4}, "top_over_its_two_ends_eV": {"r²SCAN": [2.73, 2.36]}, "top_over_the_lowest_form_eV": {"r²SCAN": 2.73}}], "lowest_route_in_any_direction": {"hops_in_a_repeat": 5, "repeat_A": 2.86, "highest_hop": 2, "migration_barrier_eV": {"r²SCAN": 2.73, "PBEsol": 2.59, "RPBE": 2.33}}}], "at_the_boundary": [{"defect": "W in place of Ni, with one Ni vacancy", "searched": {"PET-MAD": {"starts": 91, "forms": 106, "paths": 193}, "r²SCAN": {"forms": 19, "paths": 9, "further_tops_looked_at": 1}}, "forms": [{"form": "A", "W": {"height_A": 0.02, "neighbours_A": {"Al": [2.62, 2.62, 2.63, 2.64, 2.73, 2.74, 2.75, 2.75], "Ni": [2.75, 2.76, 2.91, 2.95, 3.12, 3.15]}, "next_atom_beyond_those_A": 4.02, "Voronoi_volume_A3": 14.5, "from_the_nearest_Ni_site_A": 0.28}, "emptiest_Ni_site_before_it_was_emptied": {"height_A": 2.97, "neighbours_A": {"Al": [2.41, 2.41, 2.44, 2.44, 2.5, 2.5, 2.53, 2.53], "Ni": [2.76, 2.86, 2.86, 2.87, 2.96, 3.06]}, "next_atom_beyond_those_A": 3.98, "Voronoi_volume_A3": 11.7}, "nearest_atom_to_that_site_now_A": 2.29, "W_to_that_A": 4.22, "over_the_lowest_form_eV": {"r²SCAN": 0.0}}, {"form": "B", "W": {"height_A": 0.0, "neighbours_A": {"Al": [2.6, 2.61, 2.62, 2.62, 2.74, 2.76, 2.76, 2.77], "Ni": [2.72, 2.73, 2.93, 2.93, 3.13, 3.15]}, "next_atom_beyond_those_A": 3.95, "Voronoi_volume_A3": 14.4, "from_the_nearest_Ni_site_A": 0.31}, "emptiest_Ni_site_before_it_was_emptied": {"height_A": 1.18, "neighbours_A": {"Ni": [2.36, 2.74, 2.75, 2.86, 2.86], "Al": [2.41, 2.41, 2.44, 2.44, 2.59, 2.59]}, "next_atom_beyond_those_A": 3.1, "Voronoi_volume_A3": 12.6}, "nearest_atom_to_that_site_now_A": 2.21, "W_to_that_A": 4.01, "over_the_lowest_form_eV": {"r²SCAN": 0.02}}, {"form": "C", "W": {"height_A": 0.02, "neighbours_A": {"Al": [2.61, 2.61, 2.62, 2.62, 2.73, 2.73, 2.76, 2.76], "Ni": [2.7, 2.73, 2.92, 2.92, 3.13]}, "next_atom_beyond_those_A": 3.98, "Voronoi_volume_A3": 14.4, "from_the_nearest_Ni_site_A": 0.33}, "emptiest_Ni_site_before_it_was_emptied": {"height_A": 2.97, "neighbours_A": {"Al": [2.41, 2.41, 2.44, 2.44, 2.5, 2.5, 2.53, 2.53], "Ni": [2.76, 2.86, 2.86, 2.87, 2.96, 3.06]}, "next_atom_beyond_those_A": 3.98, "Voronoi_volume_A3": 11.7}, "nearest_atom_to_that_site_now_A": 2.26, "W_to_that_A": 3.18, "over_the_lowest_form_eV": {"r²SCAN": 0.03}}, {"form": "D", "W": {"height_A": 0.82, "neighbours_A": {"Ni": [2.3, 2.68, 2.76, 2.99], "Al": [2.57, 2.61, 2.69, 2.7, 2.7, 2.77]}, "next_atom_beyond_those_A": 3.07, "Voronoi_volume_A3": 14.6, "from_the_nearest_Ni_site_A": 0.46}, "emptiest_Ni_site_before_it_was_emptied": {"height_A": 1.18, "neighbours_A": {"Ni": [2.36, 2.74, 2.75, 2.86, 2.86], "Al": [2.41, 2.41, 2.44, 2.44, 2.59, 2.59]}, "next_atom_beyond_those_A": 3.1, "Voronoi_volume_A3": 12.6}, "nearest_atom_to_that_site_now_A": 2.22, "W_to_that_A": 3.02, "over_the_lowest_form_eV": {"r²SCAN": 1.28}}, {"form": "E", "W": {"height_A": 2.9, "neighbours_A": {"Al": [2.52, 2.52, 2.54, 2.55, 2.6, 2.61, 2.61, 2.63], "Ni": [2.73, 2.9, 2.93, 2.95, 3.0, 3.03]}, "next_atom_beyond_those_A": 3.91, "Voronoi_volume_A3": 12.9, "from_the_nearest_Ni_site_A": 0.14}, "emptiest_Ni_site_before_it_was_emptied": {"height_A": 2.01, "neighbours_A": {"Al": [2.45, 2.45, 2.46, 2.46, 2.52, 2.52, 2.6, 2.6], "Ni": [2.75, 2.85, 2.86, 2.86, 2.96]}, "next_atom_beyond_those_A": 3.97, "Voronoi_volume_A3": 12.3}, "nearest_atom_to_that_site_now_A": 2.3, "W_to_that_A": 4.18, "over_the_lowest_form_eV": {"r²SCAN": 1.35}}, {"form": "F", "W": {"height_A": 1.11, "neighbours_A": {"Ni": [2.44, 2.67, 2.7, 2.97], "Al": [2.52, 2.66, 2.71, 2.72, 2.73, 2.86]}, "next_atom_beyond_those_A": 3.48, "Voronoi_volume_A3": 15.9, "from_the_nearest_Ni_site_A": 2.06}, "antisites": ["W on Al, 2.5 Å from the empty site"], "atoms_between_sites": ["Al", "Al"], "element_of_the_empty_site": "Ni", "emptiest_Ni_site_before_it_was_emptied": {"height_A": 2.97, "neighbours_A": {"Al": [2.41, 2.41, 2.44, 2.44, 2.5, 2.5, 2.53, 2.53], "Ni": [2.76, 2.86, 2.86, 2.87, 2.96, 3.06]}, "next_atom_beyond_those_A": 3.98, "Voronoi_volume_A3": 11.7}, "nearest_atom_to_that_site_now_A": 1.67, "W_to_that_A": 2.86, "host_atoms_well_off_their_sites": 2, "over_the_lowest_form_eV": {"r²SCAN": 2.74}}, {"form": "G", "W": {"height_A": 2.8, "neighbours_A": {"Al": [2.49, 2.51, 2.52, 2.59, 2.6, 2.64, 2.67], "Ni": [2.82, 2.83, 2.97, 2.99, 3.02, 3.06]}, "next_atom_beyond_those_A": 4.01, "Voronoi_volume_A3": 14.7, "from_the_nearest_Ni_site_A": 0.26}, "emptiest_Ni_site_before_it_was_emptied": {"height_A": 2.01, "neighbours_A": {"Al": [2.45, 2.45, 2.46, 2.46, 2.52, 2.52, 2.6, 2.6], "Ni": [2.75, 2.85, 2.86, 2.86, 2.96]}, "next_atom_beyond_those_A": 3.97, "Voronoi_volume_A3": 12.3}, "nearest_atom_to_that_site_now_A": 2.31, "W_to_that_A": 3.89, "host_atoms_well_off_their_sites": 1, "over_the_lowest_form_eV": {"r²SCAN": 3.58}}], "main_hops": [{"hop": 1, "between_forms": ["D", "D"], "atoms_that_move_A": [["W", 3.12]], "W_at_the_top": {"height_A": 0.75, "neighbours_A": {"Ni": [2.4, 2.4], "Al": [2.46, 2.51, 2.57]}, "next_atom_beyond_those_A": 3.0, "Voronoi_volume_A3": 16.1}, "top_over_its_two_ends_eV": {"r²SCAN": [1.14, 1.14]}, "top_over_the_lowest_form_eV": {"r²SCAN": 2.42}}, {"hop": 2, "between_forms": ["E", "one that isn't listed"], "atoms_that_move_A": [["Ni", 4.0]], "Ni_at_the_top": {"height_A": 0.28, "neighbours_A": {"Al": [2.13, 2.15, 2.18, 2.2]}, "next_atom_beyond_those_A": 2.52, "Voronoi_volume_A3": 13.4}, "top_over_the_lowest_form_eV": {"r²SCAN": 3.98}}, {"hop": 3, "between_forms": ["F", "G"], "atoms_that_move_A": [["W", 2.6], ["Al", 0.95]], "W_at_the_top": {"height_A": 2.07, "neighbours_A": {"Ni": [2.51, 2.55, 2.56, 2.59], "Al": [2.53, 2.57, 2.6, 2.83, 3.0, 3.01]}, "next_atom_beyond_those_A": 3.27, "Voronoi_volume_A3": 15.1}, "top_over_its_two_ends_eV": {"r²SCAN": [1.28, 0.44]}, "top_over_the_lowest_form_eV": {"r²SCAN": 4.02}}, {"hop": 4, "between_forms": ["one that isn't listed", "one that isn't listed"], "atoms_that_move_A": [["Ni", 2.6], ["Al", 2.33]], "Ni_at_the_top": {"height_A": 1.38, "neighbours_A": {"Al": [2.19, 2.32, 2.48, 2.73], "Ni": [2.43, 2.72, 2.76]}, "next_atom_beyond_those_A": 2.84, "Voronoi_volume_A3": 15.0}, "top_over_the_lowest_form_eV": {"r²SCAN": 4.03}}, {"hop": 5, "between_forms": ["G", "E"], "atoms_that_move_A": [["Al", 2.96], ["Al", 1.82]], "Al_at_the_top": {"height_A": 1.63, "neighbours_A": {"Ni": [2.22, 2.27, 2.58], "W": [2.45], "Al": [2.45, 2.66]}, "next_atom_beyond_those_A": 2.82, "Voronoi_volume_A3": 14.4}, "top_over_its_two_ends_eV": {"r²SCAN": [0.49, 2.72]}, "top_over_the_lowest_form_eV": {"r²SCAN": 4.07}}], "lowest_route_along_[001]": {"hops_in_a_repeat": 5, "repeat_A": {"[001]": 2.86, "[1-30]": 0.0}, "highest_hop": 1, "migration_barrier_eV": {"r²SCAN": 2.42, "PBEsol": 2.29, "RPBE": 2.16}}, "lowest_route_along_[1-30]": {"hops_in_a_repeat": 19, "repeat_A": {"[001]": 2.86, "[1-30]": 9.06}, "highest_hop": 5, "migration_barrier_eV": {"r²SCAN": 4.07, "PBEsol": 3.92, "RPBE": 3.55}}}], "result": {"in the perfect crystal": {"migration_barrier_eV": {"r²SCAN": 2.73, "PBEsol": 2.59, "RPBE": 2.33}}, "along [001]": {"migration_barrier_eV": {"r²SCAN": 2.42, "PBEsol": 2.29, "RPBE": 2.16}}, "along [1-30]": {"migration_barrier_eV": {"r²SCAN": 4.07, "PBEsol": 3.92, "RPBE": 3.55}}, "segregation_energy_eV_negative_if_bound": {"r²SCAN": -1.32, "PBEsol": -1.2, "RPBE": -1.03}, "easiest_top_over_the_lowest_state_in_the_perfect_crystal_eV": {"r²SCAN": 1.11, "PBEsol": 1.08, "RPBE": 1.12}, "easiest_direction_less_the_perfect_crystal_eV": {"r²SCAN": -0.3, "PBEsol": -0.3, "RPBE": -0.17}, "agreement": "The methods agree on the sign. In r²SCAN, PBEsol and RPBE the migration barrier is lower along the boundary. They span 0.13 eV, or 43% of the largest.", "with_the_segregation_energy_counted": {"about": "That difference plus the segregation energy is the change in the activation energy of the flux that this defect carries, while it's dilute and in equilibrium with the perfect crystal. A strongly bound one soon fills its sites, and then gains less. Another defect may carry more.", "easiest_direction_less_the_perfect_crystal_eV": {"r²SCAN": -1.62, "PBEsol": -1.5, "RPBE": -1.2}, "agreement": "The methods agree on the sign. In r²SCAN, PBEsol and RPBE that flux has a lower activation energy along the boundary. They span 0.42 eV, or 26% of the largest."}, "log10_rates": {"about": "The common logarithm of (kT/h) exp(−E/kT), per second, with that migration barrier as E. The prefactor is assumed, and entropies and correlation are left out, so it may be off by a few powers of ten. It's for a defect that is already there.", "at_100_C": {"easiest direction": {"r²SCAN": -19.8, "PBEsol": -18.0, "RPBE": -16.3, "spread": 3.5}, "perfect crystal": {"r²SCAN": -24.0, "PBEsol": -22.1, "RPBE": -18.6, "spread": 5.4}}, "at_400_C": {"easiest direction": {"r²SCAN": -5.0, "PBEsol": -4.0, "RPBE": -3.0, "spread": 2.0}, "perfect crystal": {"r²SCAN": -7.3, "PBEsol": -6.2, "RPBE": -4.3, "spread": 3.0}}}}, "structures": {"of": "W in place of Ni, with one Ni vacancy, at the boundary, relaxed in r²SCAN", "cell_A": [[8.5913, 0.0, 0.0], [0.0, 9.056, 0.0], [0.0, 0.0, 26.1439]], "boundary_at_z_A": 13.07, "symbols": "Al Al Al Al Al Al Al Al Al Al Al Al Al Al Al Ni Ni Ni Ni Ni Ni Ni Ni Ni Al Al Al Al Al Al Al Al Al Al Al Al Al Al Al Al Al Al Al Al Al Al Al Al Al Al Al Al Al Al Al Al Al Al Al Al Al Al Al Al Al Al Al Al Al Al Al Al Al Al Al Al Al Al Al Al Al Al Al Al Al Al Al Al Al Al Al Al Al Ni Ni Ni Ni Ni Ni Ni Ni Ni Ni Ni Ni Ni Ni Ni Ni Ni Ni Ni Ni Ni Ni Ni Ni Ni Ni Ni Ni Ni Ni Ni Ni Ni Ni Ni Ni Ni Ni Ni Ni Ni Ni Ni Ni Ni Ni Ni Ni Ni Ni Ni Ni Ni Ni Ni Ni Ni Ni Ni Ni Ni Ni Ni Ni Ni Ni Ni Ni Ni Ni Ni Ni Ni W", "lowest_form_A": [[1.43, 5.4, 0.0], [1.43, 2.71, 1.27], [1.43, 0.0, 1.85], [1.43, 0.0, 24.29], [1.43, 2.71, 24.87], [4.3, 5.4, 0.0], [4.3, 2.71, 1.27], [4.3, 0.0, 1.85], [4.3, 0.0, 24.29], [4.3, 2.71, 24.87], [7.16, 5.4, 0.0], [7.16, 2.71, 1.27], [7.16, 0.0, 1.85], [7.16, 0.0, 24.29], [7.16, 2.71, 24.87], [0.0, 1.01, 0.0], [0.0, 7.2, 1.18], [0.0, 7.2, 24.96], [2.86, 1.01, 0.0], [2.86, 7.2, 1.18], [2.86, 7.2, 24.96], [5.73, 1.01, 0.0], [5.73, 7.2, 1.18], [5.73, 7.2, 24.96], [1.43, 6.34, 2.91], [1.43, 3.62, 3.84], [1.44, 0.89, 4.74], [1.43, 7.26, 5.59], [1.42, 4.52, 6.53], [1.43, 1.8, 7.45], [1.47, 8.13, 8.37], [1.45, 5.44, 9.23], [1.43, 2.72, 10.15], [1.53, 9.04, 11.02], [1.48, 6.4, 11.74], [1.41, 3.6, 13.07], [1.43, 6.36, 14.32], [1.52, 9.04, 15.08], [1.45, 2.7, 15.98], [1.43, 5.42, 16.91], [1.44, 8.16, 17.82], [1.44, 1.79, 18.69], [1.43, 4.52, 19.61], [1.43, 7.26, 20.55], [1.43, 0.89, 21.42], [1.43, 3.62, 22.3], [1.43, 6.34, 23.23], [4.3, 6.34, 2.91], [4.3, 3.63, 3.84], [4.29, 0.89, 4.74], [4.3, 7.27, 5.59], [4.3, 4.52, 6.52], [4.3, 1.81, 7.44], [4.25, 8.12, 8.38], [4.28, 5.44, 9.22], [4.31, 2.74, 10.15], [4.3, 9.05, 11.12], [4.23, 6.4, 11.72], [4.3, 3.65, 13.07], [4.31, 6.35, 14.31], [4.3, 9.03, 14.98], [4.3, 2.72, 15.98], [4.3, 5.4, 16.92], [4.3, 8.16, 17.84], [4.3, 1.8, 18.7], [4.3, 4.52, 19.61], [4.3, 7.26, 20.56], [4.3, 0.89, 21.42], [4.3, 3.62, 22.3], [4.3, 6.34, 23.23], [7.16, 6.34, 2.91], [7.16, 3.63, 3.84], [7.16, 0.88, 4.74], [7.16, 7.26, 5.6], [7.16, 4.54, 6.53], [7.16, 1.8, 7.45], [7.16, 8.17, 8.31], [7.17, 5.41, 9.22], [7.15, 2.71, 10.15], [7.08, 9.06, 11.06], [7.16, 6.36, 11.81], [7.18, 3.61, 13.06], [7.17, 6.38, 14.35], [7.08, 9.04, 15.07], [7.16, 2.7, 15.98], [7.17, 5.42, 16.91], [7.16, 8.16, 17.82], [7.16, 1.79, 18.69], [7.17, 4.52, 19.61], [7.17, 7.26, 20.55], [7.16, 0.89, 21.42], [7.16, 3.62, 22.3], [7.16, 6.34, 23.23], [-0.0, 4.57, 2.0], [-0.0, 1.76, 2.97], [-0.0, 8.17, 3.74], [0.0, 5.44, 4.72], [-0.0, 2.7, 5.66], [0.02, -0.0, 6.54], [0.02, 6.37, 7.43], [0.0, 3.61, 8.34], [0.01, 0.9, 9.26], [-0.04, 7.29, 10.11], [0.01, 4.46, 11.07], [0.01, 1.75, 11.87], [0.01, 1.75, 14.25], [0.0, 4.44, 15.05], [0.01, 7.3, 16.02], [0.01, 0.9, 16.87], [0.01, 3.6, 17.79], [0.0, 6.35, 18.73], [0.0, -0.0, 19.62], [0.0, 2.7, 20.48], [0.0, 5.43, 21.42], [0.0, 8.17, 22.41], [0.0, 1.77, 23.18], [0.0, 4.57, 24.14], [2.86, 4.57, 2.01], [2.86, 1.77, 2.96], [2.86, 8.17, 3.74], [2.86, 5.44, 4.73], [2.86, 2.7, 5.65], [2.86, -0.02, 6.56], [2.86, 6.32, 7.36], [2.86, 3.63, 8.34], [2.89, 0.95, 9.26], [2.84, 4.48, 11.1], [2.88, 1.84, 11.87], [2.93, 8.11, 13.03], [2.89, 1.83, 14.25], [2.85, 4.49, 15.04], [2.9, 7.24, 16.07], [2.9, 0.9, 16.86], [2.86, 3.61, 17.8], [2.87, 6.34, 18.75], [2.86, -0.01, 19.63], [2.86, 2.7, 20.49], [2.86, 5.44, 21.42], [2.86, 8.17, 22.4], [2.86, 1.77, 23.18], [2.86, 4.57, 24.14], [5.73, 4.58, 2.0], [5.73, 1.76, 2.97], [5.73, 8.17, 3.74], [5.73, 5.45, 4.73], [5.73, 2.7, 5.65], [5.71, -0.01, 6.54], [5.71, 6.36, 7.4], [5.73, 3.62, 8.33], [5.69, 0.89, 9.27], [5.76, 7.24, 10.06], [5.73, 4.51, 11.08], [5.71, 1.84, 11.88], [5.67, 8.12, 13.04], [5.72, 1.83, 14.25], [5.75, 4.49, 15.04], [5.7, 7.24, 16.1], [5.7, 0.9, 16.86], [5.74, 3.61, 17.8], [5.73, 6.34, 18.75], [5.73, -0.01, 19.63], [5.73, 2.7, 20.49], [5.73, 5.44, 21.41], [5.73, 8.17, 22.4], [5.73, 1.77, 23.18], [5.73, 4.57, 24.14], [0.02, 8.32, 13.05]], "top_of_the_easiest_route_A": [[1.43, 5.4, 0.0], [1.43, 2.71, 1.27], [1.43, 0.0, 1.85], [1.43, 0.0, 24.29], [1.43, 2.71, 24.87], [4.3, 5.4, 0.0], [4.3, 2.71, 1.27], [4.3, 0.0, 1.85], [4.3, 0.0, 24.29], [4.3, 2.71, 24.87], [7.16, 5.4, 0.0], [7.16, 2.71, 1.27], [7.16, 0.0, 1.85], [7.16, 0.0, 24.29], [7.16, 2.71, 24.87], [0.0, 1.01, 0.0], [0.0, 7.2, 1.18], [0.0, 7.2, 24.96], [2.86, 1.01, 0.0], [2.86, 7.2, 1.18], [2.86, 7.2, 24.96], [5.73, 1.01, 0.0], [5.73, 7.2, 1.18], [5.73, 7.2, 24.96], [1.43, 6.32, 2.91], [1.43, 3.6, 3.85], [1.43, 0.87, 4.73], [1.44, 7.22, 5.59], [1.44, 4.48, 6.53], [1.44, 1.74, 7.44], [1.44, 8.09, 8.28], [1.44, 5.37, 9.18], [1.44, 2.73, 9.96], [1.44, 8.72, 10.96], [1.44, 6.3, 11.8], [1.44, 4.03, 13.26], [1.44, 6.45, 14.37], [1.43, 9.17, 14.86], [1.43, 2.72, 15.87], [1.43, 5.5, 16.93], [1.43, 8.22, 17.81], [1.43, 1.82, 18.64], [1.43, 4.56, 19.6], [1.43, 7.3, 20.56], [1.43, 0.92, 21.41], [1.43, 3.64, 22.29], [1.43, 6.35, 23.23], [4.3, 6.33, 2.91], [4.3, 3.6, 3.85], [4.3, 0.86, 4.72], [4.3, 7.23, 5.58], [4.32, 4.48, 6.53], [4.31, 1.72, 7.49], [4.32, 8.13, 8.33], [4.33, 5.35, 9.22], [4.24, 2.63, 10.24], [4.23, 9.04, 11.24], [4.3, 6.3, 11.8], [4.3, 3.7, 13.08], [4.29, 6.4, 14.34], [4.33, 9.08, 14.9], [4.31, 2.77, 16.01], [4.3, 5.5, 16.95], [4.3, 8.21, 17.82], [4.29, 1.82, 18.66], [4.28, 4.56, 19.6], [4.3, 7.3, 20.56], [4.3, 0.92, 21.4], [4.29, 3.64, 22.29], [4.3, 6.35, 23.23], [7.16, 6.33, 2.91], [7.16, 3.6, 3.85], [7.16, 0.86, 4.72], [7.16, 7.23, 5.58], [7.14, 4.48, 6.53], [7.16, 1.72, 7.49], [7.15, 8.13, 8.33], [7.13, 5.35, 9.22], [7.23, 2.63, 10.24], [7.23, 9.04, 11.23], [7.17, 6.3, 11.8], [7.16, 3.7, 13.09], [7.18, 6.4, 14.34], [7.13, 9.08, 14.91], [7.15, 2.77, 16.01], [7.16, 5.5, 16.95], [7.16, 8.21, 17.82], [7.16, 1.82, 18.66], [7.17, 4.56, 19.6], [7.16, 7.3, 20.56], [7.16, 0.92, 21.4], [7.16, 3.64, 22.29], [7.16, 6.35, 23.23], [0.0, 4.56, 2.01], [0.0, 1.76, 2.96], [0.0, 8.15, 3.73], [-0.0, 5.41, 4.73], [-0.01, 2.66, 5.67], [-0.0, -0.05, 6.51], [-0.03, 6.3, 7.38], [-0.06, 3.56, 8.31], [0.02, 0.83, 9.33], [-0.05, 7.14, 10.03], [0.06, 4.42, 11.08], [0.04, 8.1, 13.06], [-0.18, 1.87, 14.09], [-0.03, 4.56, 15.16], [-0.0, 7.38, 16.04], [-0.0, 0.93, 16.78], [0.02, 3.64, 17.76], [0.01, 6.41, 18.76], [0.01, 0.04, 19.62], [0.01, 2.72, 20.45], [0.0, 5.46, 21.42], [0.0, 8.19, 22.41], [0.0, 1.78, 23.18], [0.0, 4.58, 24.14], [2.86, 4.56, 2.01], [2.86, 1.76, 2.96], [2.86, 8.15, 3.73], [2.87, 5.41, 4.73], [2.88, 2.66, 5.67], [2.87, -0.05, 6.51], [2.9, 6.3, 7.38], [2.93, 3.57, 8.31], [2.85, 0.83, 9.33], [2.92, 7.14, 10.03], [2.82, 4.42, 11.09], [2.83, 8.11, 13.06], [3.05, 1.87, 14.09], [2.9, 4.56, 15.16], [2.87, 7.38, 16.04], [2.87, 0.93, 16.78], [2.85, 3.64, 17.76], [2.86, 6.41, 18.76], [2.86, 0.04, 19.62], [2.86, 2.72, 20.45], [2.86, 5.46, 21.42], [2.86, 8.19, 22.41], [2.86, 1.78, 23.18], [2.86, 4.58, 24.14], [5.73, 4.56, 2.01], [5.73, 1.75, 2.96], [5.73, 8.15, 3.73], [5.73, 5.41, 4.72], [5.73, 2.64, 5.68], [5.73, -0.04, 6.5], [5.73, 6.33, 7.38], [5.73, 3.52, 8.39], [5.73, 0.86, 9.42], [5.73, 7.24, 10.11], [5.73, 4.37, 11.09], [5.73, 1.79, 11.96], [5.73, 8.05, 13.0], [5.73, 1.94, 14.29], [5.73, 4.57, 15.12], [5.73, 7.33, 16.04], [5.73, 0.92, 16.82], [5.73, 3.66, 17.81], [5.73, 6.39, 18.76], [5.73, 0.04, 19.61], [5.73, 2.73, 20.46], [5.73, 5.46, 21.41], [5.73, 8.19, 22.41], [5.73, 1.78, 23.18], [5.73, 4.58, 24.13], [1.44, 1.71, 12.32]]}, "notes_on_the_results": {"doubts": ["For W in place of Ni, with one Ni vacancy, at the boundary: its route along [1-30] passes a form with an atom on another element's site, and such routes weren't sought systematically."]}, "run_times": ["search for forms and paths on the learned potential PET-MAD (167 atoms): 3,623 s on 16 vCPUs (AMD EPYC).", "r²SCAN relaxations of forms, paths and saddles in the DFT code, 8 runs (167 atoms): 27 to 130 s each on one H100.", "force constants on the learned potential PET-MAD, from which DFT's optimiser starts, 6 runs (167 atoms): 87 to 286 s each on 8 vCPUs (AMD EPYC, Intel Xeon).", "search for forms and paths on the learned potential PET-MAD, 8 runs (127 to 167 atoms): 3 to 425 s each on 8 vCPUs (AMD EPYC, Intel Xeon).", "r²SCAN single point, with a search for lower electronic states, in the DFT code, 19 runs (127 to 432 atoms): 33 to 192 s each on one H100.", "PBEsol stresses of the perfect crystal, for its lattice, in the DFT code (2 atoms): 5 s on 16 vCPUs (AMD EPYC).", "PBEsol single point, with a search for lower electronic states, in the DFT code, 7 runs (127 to 167 atoms): 18 to 24 s each on one H100.", "RPBE stresses of the perfect crystal, for its lattice, in the DFT code (2 atoms): 7 s on 16 vCPUs (AMD EPYC).", "RPBE single point, with a search for lower electronic states, in the DFT code, 8 runs (127 to 167 atoms): 18 to 33 s each on one H100.", "r²SCAN single point, with a search for lower electronic states, in the DFT code, 2 runs (128 to 168 atoms): 32 to 44 s each on one H200.", "PBEsol single point, with a search for lower electronic states, in the DFT code, 2 runs (128 to 168 atoms): 24 to 25 s each on one H200.", "RPBE single point, with a search for lower electronic states, in the DFT code (168 atoms): 22 s on one H200.", "r²SCAN relaxations of forms, paths and saddles in the DFT code, 4 runs (127 atoms): 267 to 851 s each on 8 vCPUs (AMD EPYC 9755).", "r²SCAN relaxation (127 atoms): 172 s on 8 vCPUs (Intel Xeon).", "r²SCAN relaxation (431 atoms): 17 s on one H100."]}